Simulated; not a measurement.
{"title": "F dissolved in AuAl₂, between its sites and at its vacancies", "series": ["F in intermetallic compounds, at vacancies", "F in intermetallic compounds, between the sites", "Light impurities in AuAl₂, at Al vacancies", "Light impurities in AuAl₂, at Au vacancies", "Light impurities in AuAl₂, between the sites"], "method": "Plane-wave PAW DFT in VASP 6.6.1, in a neutral periodic cell of the ideal crystal, of fixed size, with no spin–orbit coupling. The supercells have no spin, though PBEsol tested the guest's main structures for a moment. The learned potentials PET-MAD-S 1.6 and PET-OMat-S 1.0 proposed structures and shaped the optimiser's steps, and give none of the values. r²SCAN relaxed them with quicker settings: a coarse 2×2×2 k-mesh, a smearing of 0.2 eV, a cutoff of 400 eV, and softer PAW datasets, some with fewer semicore shells. Those also gave the guest's force constants, by central differences with the host held still. Its final energies are single points at 500 eV, with the recommended or harder datasets, on a 5×5×5 mesh in the coarse mesh's density (Harris's energy), extrapolated from a smearing of 0.1 eV to none. For those each structure was given any symmetry that it had within 0.1 Å, and stretched to those datasets' lattice, which was relaxed at 800 eV. r²SCAN+rVV10, PBEsol and RPBE gave single points at those structures on the coarse mesh, stretched to each one's own lattice (for r²SCAN+rVV10 only to first order, by the pressure), and take r²SCAN's correction for the mesh and its force constants. Each relaxed its own gases and elements.", "search": "Each potential relaxed the guest from starts all over the crystal and within 2.8 Å of each vacancy, and shook the lowest forms. Forms with a neighbour of another element in the vacancy, and the guest at that neighbour's site, were also sought. r²SCAN screened the unlike low ones by single points, and relaxed the likeliest. A lower form can be missed, and the guest meets no other defect or guest. Twenty random cases were searched again, harder and from another seed but with the same potentials. They gave no lower interstitial, and one trap that was 0.04 eV lower. ", "definitions": "A solution energy is that of putting one guest atom in the crystal, in the lowest form found, and is positive where that costs energy. It's static unless it has the zero-point energies, of the guest and the gas alone. At a vacancy the guest may take the empty site or lie beside it, and the removed atom joins its own pure element (face-centred cubic Al; face-centred cubic Au), so those energies are lower in a crystal that is poor in that element, and the sites are not for one equilibrium. A binding energy is that gained when an interstitial guest meets a vacancy that is already there. A solubility is the guests per host atom in equilibrium with 1 bar of each named gas, for an ideal gas and guests that don't meet. Above about −2 it only says how far the guest's activity must fall for the solution to be dilute, and any compound that the guest forms with the host would cap it. Values at a temperature count the guest's own harmonic vibrations and its equivalent places, but not the host's vibrations, expansion, melting or changes of phase, which can be worth a decade or two. A relaxation volume is the defect's swelling of the crystal at a fixed shape: the rise in the cell's pressure times its volume, over the bulk modulus for an even scaling of the perfect crystal. A free crystal's can differ much where the crystal is anisotropic or its atoms shift under pressure, and a small one even in sign. The strain energy is roughly what the even swelling would release, and hasn't been taken off.", "known_errors": "We found no sound measurement for this sort of guest and host, so these values are unchecked. In tests, a still finer mesh moved solution and binding energies by up to 0.07 eV (6%) in eight cases, harder datasets at 600 eV by up to 0.04 eV (1%) in six, and a self-consistent density moved five solution energies by up to 0.03 eV (1%). Seventeen metals' vacancies were within 3% of a second program's. The fine mesh's own correction can be 0.6 eV (20 to 60%), so the other methods, which borrow it, aren't wholly independent. The cell's size wasn't tested. Relaxation volumes come from the coarse mesh, and were up to 12% off for five interstitials, and probably about 20% for copper's vacancy, though one doubtful test gave 50%.", "doubts": ["Some of these results are doubtful; see the notes after them."], "host": {"name": "AuAl₂", "structure": "fluorite", "space_group": "Fm-3m (225)", "r²SCAN lattice constants, Å": [6.005, 6.005, 6.005], "r²SCAN bulk modulus, under a uniform stretch with no relaxation, GPa": 119, "supercell": "96 sites, about 12 Å or more from their images", "formation energy, eV per atom": {"r²SCAN": -0.49, "r²SCAN+rVV10": -0.47, "PBEsol": -0.46, "RPBE": -0.42}, "r²SCAN mean Bader charges, e": {"Au": -3.61, "Al": 1.81}}, "forms": {"as an interstitial": {"solution energy, eV": {"from F₂ gas": {"static": {"r²SCAN": -1.99, "r²SCAN+rVV10": -2.02, "PBEsol": -1.66, "RPBE": -1.54}, "with zero-point energies": {"r²SCAN": -1.97, "r²SCAN+rVV10": -2.0, "PBEsol": -1.63, "RPBE": -1.51}}, "from HF, leaving H₂": {"static": {"r²SCAN": 0.83, "r²SCAN+rVV10": 0.8, "PBEsol": 1.14, "RPBE": 1.15}, "with zero-point energies": {"r²SCAN": 0.77, "r²SCAN+rVV10": 0.74, "PBEsol": 1.09, "RPBE": 1.1}}}, "agreement": "r²SCAN, r²SCAN+rVV10, PBEsol and RPBE put the static solution energy from F₂ gas from -2.02 to -1.54 eV, a spread of 24% of r²SCAN's value.", "log₁₀ of the solubility in this form": {"under F₂": {"100 °C": {"r²SCAN": 23.3, "r²SCAN+rVV10": 23.7, "PBEsol": 18.7, "RPBE": 17.1}, "400 °C": {"r²SCAN": 11.5, "r²SCAN+rVV10": 11.8, "PBEsol": 9.0, "RPBE": 8.1}, "800 °C": {"r²SCAN": 6.2, "r²SCAN+rVV10": 6.3, "PBEsol": 4.6, "RPBE": 4.0}}, "under HF and H₂": {"100 °C": {"r²SCAN": -14.2, "r²SCAN+rVV10": -13.7, "PBEsol": -18.4, "RPBE": -18.6}, "400 °C": {"r²SCAN": -9.4, "r²SCAN+rVV10": -9.1, "PBEsol": -11.7, "RPBE": -11.8}, "800 °C": {"r²SCAN": -7.0, "r²SCAN+rVV10": -6.8, "PBEsol": -8.5, "RPBE": -8.6}}}, "r²SCAN's lowest form": {"form": "The guest lies 1.52 Å from the nearest site, which is one of Al.", "guest's nearest atoms' distances, Å": {"Al": [1.81, 1.81]}, "guest's Bader charge, e": -0.97, "guest's Bader volume, Å³": 11.8, "quanta of the guest's vibrations, meV": [11, 46, 57], "relaxation volume, Å³": 14.0, "strain energy of the fixed cell, eV": 0.04, "atoms around the guest (x y z from it, Å)": "Al 0.45 0.45 -1.69; Al 0.45 0.45 1.69; Au -1.69 -1.69 0.00; Au 1.92 1.92 0.00; Al -2.91 0.09 -1.51; Al 0.09 -2.91 -1.51; Al -2.91 0.09 1.51; Al 0.09 -2.91 1.51"}, "other low forms": [{"static energy over that form, eV": {"r²SCAN": 0.08, "r²SCAN+rVV10": 0.08, "PBEsol": 0.1, "RPBE": 0.09}, "in r²SCAN": {"form": "The guest lies 1.5 Å from the nearest site, which is one of Al.", "guest's nearest atoms' distances, Å": {"Al": [1.79, 1.79]}, "guest's Bader charge, e": -0.97, "guest's Bader volume, Å³": 11.9, "quanta of the guest's vibrations, meV": [8, 33, 66], "relaxation volume, Å³": 14.2, "strain energy of the fixed cell, eV": 0.04, "atoms around the guest (x y z from it, Å)": "Al 0.31 0.31 -1.74; Al -0.31 -0.31 1.74; Au -1.80 -1.80 0.06; Au 1.80 1.80 -0.06; Al -3.04 -0.06 -1.50; Al -0.06 -3.04 -1.50; Al 3.04 0.06 1.50; Al 0.06 3.04 1.50; Al 3.10 0.03 -1.52; Al 0.03 3.10 -1.52; Al -3.10 -0.03 1.52; Al -0.03 -3.10 1.52"}}]}, "at the Al vacancy": {"lone vacancy's formation energy, eV": {"r²SCAN": 1.92, "r²SCAN+rVV10": 2.01, "PBEsol": 1.94, "RPBE": 1.5}, "solution energy, with the making of the vacancy, eV": {"from F₂ gas": {"static": {"r²SCAN": -0.89, "r²SCAN+rVV10": -0.87, "PBEsol": -0.61, "RPBE": -0.81}, "with zero-point energies": {"r²SCAN": -0.87, "r²SCAN+rVV10": -0.85, "PBEsol": -0.59, "RPBE": -0.79}}, "from HF, leaving H₂": {"static": {"r²SCAN": 1.93, "r²SCAN+rVV10": 1.95, "PBEsol": 2.19, "RPBE": 1.88}, "with zero-point energies": {"r²SCAN": 1.87, "r²SCAN+rVV10": 1.88, "PBEsol": 2.13, "RPBE": 1.82}}}, "binding energy, eV": {"static": {"r²SCAN": 0.82, "r²SCAN+rVV10": 0.86, "PBEsol": 0.89, "RPBE": 0.77}, "with zero-point energies": {"r²SCAN": 0.83, "r²SCAN+rVV10": 0.86, "PBEsol": 0.9, "RPBE": 0.78}}, "agreement": "r²SCAN, r²SCAN+rVV10, PBEsol and RPBE put the static binding energy from 0.77 to 0.89 eV, a spread of 15% of r²SCAN's value.", "log₁₀ of the vacancies per host atom that would trap half of the guests": {"100 °C": {"r²SCAN": -11.5, "r²SCAN+rVV10": -12.0, "PBEsol": -12.5, "RPBE": -10.9}, "400 °C": {"r²SCAN": -6.4, "r²SCAN+rVV10": -6.7, "PBEsol": -7.1, "RPBE": -6.1}, "800 °C": {"r²SCAN": -4.1, "r²SCAN+rVV10": -4.3, "PBEsol": -4.5, "RPBE": -3.9}}, "in r²SCAN": {"form": "The guest lies 1.24 Å from the nearest site, which is one of Al. Site with no atom of its own within 0.7 Å: Al (1.2 Å from the guest).", "guest's nearest atoms' distances, Å": {"Al": [1.76]}, "guest's Bader charge, e": -0.87, "guest's Bader volume, Å³": 13.2, "quanta of the guest's vibrations, meV": [5, 35, 55], "relaxation volume, Å³": 4.1, "strain energy of the fixed cell, eV": 0.0, "atoms around the guest (x y z from it, Å)": "Al 0.00 1.76 0.00; Au 1.72 0.29 1.72; Au -1.72 0.29 -1.72; Al -3.04 -1.25 -0.03; Al 3.04 -1.25 0.03; Al -0.03 -1.25 -3.04; Al 0.03 -1.25 3.04; Au -1.50 -2.73 1.50; Au 1.50 -2.73 -1.50"}}, "at the Au vacancy": {"lone vacancy's formation energy, eV": {"r²SCAN": 3.09, "r²SCAN+rVV10": 3.07, "PBEsol": 2.85, "RPBE": 2.63}, "solution energy, with the making of the vacancy, eV": {"from F₂ gas": {"static": {"r²SCAN": -0.81, "r²SCAN+rVV10": -0.87, "PBEsol": -0.59, "RPBE": -0.5}, "with zero-point energies": {"r²SCAN": -0.79, "r²SCAN+rVV10": -0.85, "PBEsol": -0.57, "RPBE": -0.48}}, "from HF, leaving H₂": {"static": {"r²SCAN": 2.02, "r²SCAN+rVV10": 1.96, "PBEsol": 2.21, "RPBE": 2.19}, "with zero-point energies": {"r²SCAN": 1.95, "r²SCAN+rVV10": 1.89, "PBEsol": 2.15, "RPBE": 2.14}}}, "binding energy, eV": {"static": {"r²SCAN": 1.9, "r²SCAN+rVV10": 1.91, "PBEsol": 1.78, "RPBE": 1.59}, "with zero-point energies": {"r²SCAN": 1.91, "r²SCAN+rVV10": 1.91, "PBEsol": 1.79, "RPBE": 1.6}}, "agreement": "r²SCAN, r²SCAN+rVV10, PBEsol and RPBE put the static binding energy from 1.59 to 1.91 eV, a spread of 17% of r²SCAN's value.", "log₁₀ of the vacancies per host atom that would trap half of the guests": {"100 °C": {"r²SCAN": -26.1, "r²SCAN+rVV10": -26.2, "PBEsol": -24.5, "RPBE": -21.9}, "400 °C": {"r²SCAN": -14.5, "r²SCAN+rVV10": -14.6, "PBEsol": -13.7, "RPBE": -12.2}, "800 °C": {"r²SCAN": -9.1, "r²SCAN+rVV10": -9.2, "PBEsol": -8.6, "RPBE": -7.7}}, "in r²SCAN": {"form": "The guest lies 1.38 Å from the nearest site, which is one of Au. Site with no atom of its own within 0.7 Å: Au (1.4 Å from the guest).", "guest's nearest atoms' distances, Å": {"Al": [1.84, 1.84]}, "guest's Bader charge, e": -1.01, "guest's Bader volume, Å³": 13.6, "quanta of the guest's vibrations, meV": [18, 40, 46], "relaxation volume, Å³": -0.3, "strain energy of the fixed cell, eV": 0.0, "atoms around the guest (x y z from it, Å)": "Al -0.69 0.69 -1.57; Al -0.69 0.69 1.57; Au -2.15 2.15 0.00; Al -0.53 -2.58 -1.53; Al 2.58 0.53 -1.53; Al -0.53 -2.58 1.53; Al 2.58 0.53 1.53; Al 2.39 -2.39 -1.42"}}}, "notes_on_the_results": {"doubts": ["At the guest at the Al vacancy the guest is hardly held in one direction, so it was given a force constant of 0.3 eV/Å² there, and its entropy is rough."]}, "run_times": ["a perfect crystal, relaxed in r²SCAN in VASP, 4 runs (1 to 3 atoms): 50 to 234 s each on 32 vCPUs (AMD EPYC, Intel Xeon).", "a perfect crystal, relaxed in PBEsol in VASP, 3 runs (1 to 3 atoms): 27 to 57 s each on 32 vCPUs (AMD EPYC).", "a perfect crystal, relaxed in RPBE in VASP, 3 runs (1 to 3 atoms): 27 to 71 s each on 32 vCPUs (AMD EPYC).", "a perfect crystal, relaxed in r²SCAN+rVV10 in VASP, 3 runs (1 to 3 atoms): 52 to 129 s each on 32 vCPUs (AMD EPYC).", "a reference gas, relaxed in r²SCAN in VASP, with its vibrations, 3 runs (2 atoms): 197 to 355 s each on 16 vCPUs (AMD EPYC, Intel Xeon).", "a reference gas, relaxed in PBEsol in VASP, with its vibrations, 3 runs (2 atoms): 142 to 195 s each on 16 vCPUs (AMD EPYC, Intel Xeon).", "a reference gas, relaxed in RPBE in VASP, with its vibrations, 3 runs (2 atoms): 90 to 153 s each on 16 vCPUs (AMD EPYC).", "a reference gas, relaxed in r²SCAN+rVV10 in VASP, with its vibrations, 3 runs (2 atoms): 550 to 829 s each on 16 vCPUs (AMD EPYC).", "single points in r²SCAN and r²SCAN+rVV10 in VASP, with Bader charges by critic2, and r²SCAN's levels on the fine mesh, 11 runs (95 to 97 atoms): 1,132 to 4,480 s each on 32 vCPUs (AMD EPYC, Intel Xeon).", "a PBEsol single point in VASP, on the coarse mesh, 11 runs (95 to 97 atoms): 254 to 404 s each on 16 vCPUs (AMD EPYC, Intel Xeon).", "a RPBE single point in VASP, on the coarse mesh, 11 runs (95 to 97 atoms): 237 to 539 s each on 16 vCPUs (AMD EPYC).", "a search for forms and paths with the learned potential PET-MAD-S 1.6, which only proposes structures (97 atoms): 1,121 s on 8 vCPUs (AMD EPYC).", "a search for forms and paths with the learned potential PET-OMat-S 1.0, which only proposes structures (97 atoms): 1,263 s on 8 vCPUs (Intel Xeon).", "the choice of the next runs, with any further paths from the learned potential PET-MAD-S 1.6, 9 runs: 2 to 33 s each on 4 vCPUs (AMD EPYC, Intel Xeon).", "a r²SCAN single point in VASP, to screen a proposed structure, 27 runs (95 to 97 atoms): 212 to 833 s each on 16 vCPUs (AMD EPYC, Intel Xeon).", "a r²SCAN relaxation in VASP, with the guest's force constants, 7 runs (96 to 97 atoms): 962 to 4,558 s each on 32 vCPUs (AMD EPYC, Intel Xeon).", "a r²SCAN search for a saddle in VASP, with the guest's force constants and a descent to its ends, 6 runs (97 atoms): 1,336 to 4,773 s each on 32 vCPUs (AMD EPYC, Intel Xeon).", "a r²SCAN search for a saddle in VASP, from an elastic band, with the guest's force constants and a descent to its ends (97 atoms): 3,010 s on 32 vCPUs (AMD EPYC).", "PBEsol single points in VASP, with and without spin, 4 runs (96 to 97 atoms): 740 to 1,103 s each on 16 vCPUs (AMD EPYC).", "a search for single sites' forms with the learned potential PET-MAD-S 1.6, which only proposes structures, 2 runs (95 atoms): 153 to 344 s each on 4 vCPUs (AMD EPYC, Intel Xeon).", "a search for single sites' forms with the learned potential PET-OMat-S 1.0, which only proposes structures, 2 runs (95 atoms): 200 to 285 s each on 4 vCPUs (AMD EPYC).", "a r²SCAN relaxation in VASP, 2 runs (95 atoms): 561 to 625 s each on 32 vCPUs (AMD EPYC).", "a search for the guest's forms at a vacancy with the learned potential PET-MAD-S 1.6, which only proposes structures, 4 runs (96 atoms): 162 to 254 s each on 8 vCPUs (AMD EPYC, Intel Xeon).", "a search for the guest's forms at a vacancy with the learned potential PET-OMat-S 1.0, which only proposes structures, 2 runs (96 atoms): 120 to 123 s each on 8 vCPUs (AMD EPYC, Intel Xeon)."]}